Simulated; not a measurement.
{"series": "Defects on a site of Zr in monoclinic ZrO2, at the charge -1", "what_changes": "the guest", "about": "These values are gathered from the members' own records, and the series may have further members that aren't given here. A pair of members is compared in the methods that have both. The methods disagree on it if two put it in opposite orders, each by more than any stated margin, and it's otherwise too close to tell if one is within that margin. Signs are counted likewise. A percentage is null where the mean size is within the margin. Agreement between methods doesn't show that they're right.", "quantities": [{"quantity": "the relaxation volume with the Fermi level tied to the valence band's edge, in Å³", "methods_and_checks": ["Plane-wave PAW DFT, from supercells' stresses, with each method on its own lattice. Against measurements, and as a share of their mean size, HSE06 missed the volumes of 12 dopants in Si, Ge, GaAs and diamond by 20% on average, the pressure shifts of 16 levels in Si, Ge, GaAs and InP by 19%, and the traceless dipoles of 6 defects in Si and diamond by 26%, with every clear sign right. Most of those levels' shifts are largely the band's own. No other host was checked, and so no oxide or nitride."], "members": [{"member": "Ag on a site of Zr", "HSE06": 3.0, "DD-r²SCAN": 1.8, "r²SCAN": 2.1}, {"member": "Al on a site of Zr", "HSE06": -5.0, "DD-r²SCAN": -3.5, "r²SCAN": -3.6}, {"member": "As on a site of Zr", "HSE06": 5.6, "DD-r²SCAN": 8.1, "r²SCAN": 7.7}, {"member": "Au on a site of Zr", "HSE06": 4.0, "DD-r²SCAN": 3.1, "r²SCAN": 3.4}, {"member": "Bi on a site of Zr", "HSE06": 11.3, "DD-r²SCAN": 12.0, "r²SCAN": 12.0}, {"member": "Co on a site of Zr", "HSE06": -2.7, "DD-r²SCAN": -1.7, "r²SCAN": -1.8}, {"member": "Cr on a site of Zr", "HSE06": -3.3, "DD-r²SCAN": -1.8, "r²SCAN": -2.0}, {"member": "Cu on a site of Zr", "HSE06": -0.8, "DD-r²SCAN": -1.8, "r²SCAN": -1.6}, {"member": "Fe on a site of Zr", "HSE06": -2.4, "DD-r²SCAN": -1.5, "r²SCAN": -1.6}, {"member": "Ga on a site of Zr", "HSE06": -2.2, "DD-r²SCAN": -1.2, "r²SCAN": -1.1}, {"member": "In on a site of Zr", "HSE06": 2.8, "DD-r²SCAN": 3.4, "r²SCAN": 3.5}, {"member": "Ir on a site of Zr", "HSE06": -0.2, "DD-r²SCAN": 1.7, "r²SCAN": 1.7}, {"member": "La on a site of Zr", "HSE06": 13.8, "DD-r²SCAN": 13.9, "r²SCAN": 13.9}, {"member": "Li on a site of Zr", "HSE06": 0.2, "DD-r²SCAN": 3.3, "r²SCAN": 3.2}, {"member": "Mn on a site of Zr", "HSE06": -0.9, "DD-r²SCAN": 0.2, "r²SCAN": 0.0}, {"member": "Nb on a site of Zr", "HSE06": 0.8, "DD-r²SCAN": 2.6, "r²SCAN": 2.0}, {"member": "Ni on a site of Zr", "HSE06": -2.7, "DD-r²SCAN": -1.2, "r²SCAN": -1.5}, {"member": "Os on a site of Zr", "HSE06": -0.4, "DD-r²SCAN": 1.5, "r²SCAN": 1.2}, {"member": "Pd on a site of Zr", "HSE06": 2.1, "DD-r²SCAN": 3.7, "r²SCAN": 4.0}, {"member": "Rh on a site of Zr", "HSE06": -1.2, "DD-r²SCAN": 0.6, "r²SCAN": 0.6}, {"member": "Ru on a site of Zr", "HSE06": -1.1, "DD-r²SCAN": 0.7, "r²SCAN": 0.5}, {"member": "Sb on a site of Zr", "HSE06": 9.5, "DD-r²SCAN": 11.3, "r²SCAN": 11.0}, {"member": "Sc on a site of Zr", "HSE06": -0.2, "DD-r²SCAN": 0.7, "r²SCAN": 0.5}, {"member": "Si on a site of Zr", "HSE06": 3.4, "DD-r²SCAN": 6.0, "r²SCAN": 5.6}, {"member": "Tc on a site of Zr", "HSE06": -0.1, "DD-r²SCAN": 1.9, "r²SCAN": 1.5}, {"member": "Ti on a site of Zr", "HSE06": -2.3, "DD-r²SCAN": -1.2, "r²SCAN": -1.7}, {"member": "Y on a site of Zr", "HSE06": 6.4, "DD-r²SCAN": 7.2, "r²SCAN": 7.1}, {"member": "vanadium on a site of Zr", "HSE06": -3.7, "DD-r²SCAN": -2.6, "r²SCAN": -3.0}], "agreement": {"margin": 0.7, "all methods": {"on_each_member's_sign": {"agree": 20, "disagree": 0, "too_close_to_tell": 8}, "on_each_pair's_order": {"agree": 306, "disagree": 4, "too_close_to_tell": 68}}, "DD-r²SCAN against HSE06": {"on_each_member's_sign": {"agree": 20, "disagree": 0, "too_close_to_tell": 8}, "on_each_pair's_order": {"agree": 309, "disagree": 4, "too_close_to_tell": 65}, "mean_difference": 1.2, "mean_absolute_difference_as_percent_of_the_mean_size": 43.1, "mean_absolute_difference_in_changes_between_members_as_percent_of_their_mean_size": 22.4}, "r²SCAN against HSE06": {"on_each_member's_sign": {"agree": 20, "disagree": 0, "too_close_to_tell": 8}, "on_each_pair's_order": {"agree": 311, "disagree": 2, "too_close_to_tell": 65}, "mean_difference": 1.07, "mean_absolute_difference_as_percent_of_the_mean_size": 37.5, "mean_absolute_difference_in_changes_between_members_as_percent_of_their_mean_size": 19.9}}}]}